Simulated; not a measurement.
{"formula": "AuIn5Te8", "space_group": "P-42m", "property": "Bader charges", "method": {"name": "r²SCAN+rVV10, with Bader's analysis of the density", "program": "our DFT code", "known_error": "In our tests on over 100 crystals, our DFT code's and VASP's mean charges of an element differed by 0.01 e in the median, and by about 0.3 e at most, in perchlorates, where our DFT code's match a calculation with all the electrons."}, "notes": ["Sites are numbered by element in the order of the structure's list, and are given only where an element's atoms differ by 0.05 e or more.", "A Bader charge is not an oxidation state: in a salt it's usually smaller, and in an alloy it also counts how the atoms share the space.", "Our own script averages the atoms' charges, and gives any maximum of the density on a bond between two like atoms of a non-metal or metalloid to those atoms.", "The values leave out spin–orbit coupling.", "The remaining notes are on the crystal's structure and ground state.", "Without spin–orbit coupling, a narrow gap in r²SCAN+rVV10 of a compound of Sb, Te, Hg or Tl can be too wide as well as too narrow.", "With spin–orbit coupling a gap in r²SCAN+rVV10 is usually too narrow, so it needn't be nearer the real one than the gap without."], "structure": {"cell": {"a": 6.218, "c": 12.54}, "sites": [["Au", "1a", 0, 0, 0], ["In", "1b", 0.5, 0.5, 0.5], ["In", "4m", 0, 0.5, 0.2425], ["Te", "4n", 0.2228, 0.2228, 0.387], ["Te", "4n", 0.271, 0.271, 0.8918]], "relaxed_in": "r²SCAN+rVV10", "starting_structure": "a guess, made by putting other elements into another crystal's structure, and relaxing or resizing it with learned potentials"}, "values": {"mean_charges_e": {"Au": -0.28, "In": 0.79, "Te": -0.46}, "charges_of_unlike_sites_e": {"Te1": -0.56, "Te2": -0.37}, "mean_basin_volumes_Å3": {"Au": 29.5, "In": 24.7, "Te": 41.5}}, "ground_state": {"method": "r²SCAN+rVV10", "program": "our DFT code", "energy_above_hull_meV_per_atom": 4, "magnetic_order": "none"}, "run_times": {"this_property": ["Our DFT code, r²SCAN+rVV10 single point with Bader charges (14 atoms, 72 k-points): 58 s on 4 vCPUs (AMD EPYC)."]}}